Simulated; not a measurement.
{"material": "P4/nmm BiOI(001) on I4₁/amd HfSiO₄(110)", "family": "junctions of semiconductors and insulators", "design": {"substrate": "HfSiO4", "film": "BiOI", "fit": 1}, "method": "One abrupt interface between two stoichiometric slabs in vacuum, at 0 K, with the film strained to the substrate. Indices are on the axes of each space group's standard setting. Each crystal was relaxed beforehand in r²SCAN+rVV10 in VASP. The learned potential PET-MAD ranked its faces and endings, and with D3 chose the arrangement, and but for magnetic metals and some other magnets set the film's thinning and inner displacements and each slab's far face, which DFT holds as they are. r²SCAN+rVV10 in our DFT code (PAW, 480 eV, dipole correction) relaxed up to 6 Å on each side of the interface, and the same atoms of each slab alone, for up to three pairs of endings. The values are those of the pair with the highest work of separation less the cost of its two cuts, which is the potential's less what the bare slabs gain in DFT. Band edges are those of the unstrained bulk crystals in HSE06, plus any spin–orbit shift, lined up by the atoms' potentials in each slab's middle, and followed to the interface along any field there. The spin–orbit shifts of BiOI are HSE06's own, on that build. They're how far the whole zone's edges move, against the mean potential, when the coupling is turned on. The spin–orbit shifts of HfSiO₄ are from r²SCAN in VASP.", "check_against_measurements": {"summary": "The valence offsets were compared with published measurements on 103 pairs, whatever face was measured, and the conduction offsets on 40, many of them derived from measured gaps. They were 0.91 and 0.93 eV off (root mean square). Half of the valence offsets were within 0.38 eV, but 19 missed by over 1 eV, and the worst by 3.9 eV. Sorted afterwards, those with a face that is said to be made neutral by a partly filled plane, or with a warning of a field, did no better than predicting no change, and those with a gap of over 6 eV were about 1.2 eV off. The work and the dipole are unchecked. About a fifth of the library was added after this comparison: most of its magnets, ordered alloys and semimetals, every crystal of over 24 atoms, and those with Pr, Nd or a noble gas.", "properties": {"valence offset": {"bar": "missed, with a mean error in a change of 0.92 eV, against a bar of 0.35 and 1.76 for predicting no change", "least_change_taken_as_resolved": "0.95 eV"}, "conduction offset": {"bar": "missed, with a mean error in a change of 0.70 eV, against a bar of 0.35 and 1.42 for predicting no change", "least_change_taken_as_resolved": "0.95 eV"}}}, "warnings": ["Nothing tests how far the two crystals would react in time, or whether this interface could be grown. Other faces, endings or oxygen contents can give very different values."], "caution": "Some of these results are doubtful; see the notes after them.", "substrate": {"formula": "HfSiO4", "space_group": "I4_1/amd", "lattice_lengths_A": [6.557, 6.557, 5.963], "face": "(110)", "cells_in_the_ending": 1, "outer_planes_before_relaxing": "O₂, HfSi at 0.9 Å, O₂ at 1.7 Å, O₂ at 2.3 Å", "on_the_relaxed_bare_face": "each element's outermost atom lies at a depth of 0.0 Å for O, 0.8 Å for Si and 1.0 Å for Hf", "hse06_gap_eV": 7.28, "r2scan_rvv10_gap_without_spin_orbit_coupling_eV": 6.06, "spin_orbit_coupling_included": true, "bare_ionisation_energy_eV": 9.47, "bare_electron_affinity_eV": 2.19}, "film": {"formula": "BiOI", "space_group": "P4/nmm", "lattice_lengths_A": [3.995, 3.995, 9.234], "face": "(001)", "cells_in_the_ending": 1, "outer_planes_before_relaxing": "I, Bi at 1.8 Å", "on_the_relaxed_bare_face": "each element's outermost atom lies at a depth of 0.0 Å for I, 1.9 Å for Bi and 3.1 Å for O", "note": "The lattice lengths are the unstrained crystal's, and the bare levels the strained film's.", "hse06_gap_eV": 1.89, "r2scan_rvv10_gap_without_spin_orbit_coupling_eV": 1.91, "spin_orbit_coupling_included": true, "bare_ionisation_energy_eV": 6.85, "bare_electron_affinity_eV": 4.96}, "fit": "7 cells of BiOI(001) on 4 of HfSiO₄(110), with [110] along [1-1-1], in 110.6 Å² and 276 atoms; the film is strained by +2.5% and −3.4% in the plane and +1.4% along its normal", "values": {"valence_offset_eV": 2.63, "conduction_offset_eV": -2.76, "work_of_separation_J_per_m2": 0.2, "shortest_distance_across_A": 3.25, "interface_dipole_eV": 0.01, "alignment": "straddling (type I), with the lower conduction edge in BiOI and the higher valence edge in BiOI"}, "standard_errors": {}, "definitions": {"valence_offset_eV": "The film's valence edge less the substrate's.", "conduction_offset_eV": "The film's conduction edge less the substrate's.", "work_of_separation_J_per_m2": "The energy to part the interface into two relaxed slabs, with the film still strained.", "shortest_distance_across_A": "The shortest distance between an atom of the substrate and one of the film.", "interface_dipole_eV": "How far joining raises the film's levels against the substrate's, from where a common vacuum level puts them."}, "search": ["the learned potential PET-MAD, with D3's dispersion, relaxed 32 placings, and has a work of separation of 0.14 J/m² for this one", "HfSiO₄ ends, before relaxing and in one cell of its face, in O₂, HfSi at 0.9 Å, O₂ at 1.7 Å, O₂ at 2.3 Å", "BiOI ends, before relaxing and in one cell of its face, in I, Bi at 1.8 Å"], "other_endings": [], "bonding": "shortest distance across 3.25 Å (I–O, the film's atom first); contacts within 1.17 times their covalent radii and 0.7 Å of both atoms' shortest: none", "structure": {"cell_A": [[5.512, 0.0, 0.0], [1.875, 20.061, 0.0], [0.0, 0.0, 50.4]], "symbols": "O O Hf Si O O O O Hf Si O O O O Hf Si O O O O Hf Si O O O O Hf Si O O O O Hf Si O O O O Hf Si O O O O Hf Si O O O O Hf Si O O O O Hf Si O O O O Hf Si O O O O Hf Si O O O O Hf Si O O O O Hf Si O O O O Hf Si O O O O Hf Si O O O O Hf Si O O O O Hf Si O O O O Hf Si O O O O Hf Si O O O O Hf Si O O O O Hf Si O O O O Hf Si O O O O Hf Si O O O O Hf Si O O O O Hf Si O O O O Hf Si O O O O Hf Si O O O O Hf Si O O O O Hf Si O O O O Hf Si O O O O Hf Si O O I Bi O O Bi I I Bi O O Bi I I Bi O O Bi I I Bi O O Bi I I Bi O O Bi I I Bi O O Bi I I Bi O O Bi I I Bi O O Bi I I Bi O O Bi I I Bi O O Bi I I Bi O O Bi I I Bi O O Bi I I Bi O O Bi I I Bi O O Bi I", "substrate_atoms": 192, "positions_from_the_learned_potential_A": [[4.17, 1.08, 6.82], [4.59, 3.93, 6.8], [4.63, 20.06, 7.86], [4.37, 2.51, 7.6], [3.02, 2.21, 8.55], [5.7, 2.81, 8.57], [1.32, 0.43, 9.25], [1.9, 4.59, 9.26], [1.61, 2.51, 10.07], [5.51, 0.0, 10.1], [5.38, 1.36, 10.96], [3.36, 3.65, 10.95], [0.61, 3.65, 11.55], [2.62, 1.36, 11.54], [4.37, 2.51, 12.41], [2.76, -0.0, 12.41], [4.68, 4.57, 13.27], [4.06, 0.44, 13.27], [2.92, 2.95, 13.87], [0.31, 2.07, 13.87], [5.51, -0.0, 14.73], [1.61, 2.51, 14.73], [1.47, 3.88, 15.59], [1.75, 1.14, 15.59], [4.51, 1.14, 16.19], [4.23, 3.88, 16.19], [2.76, -0.0, 17.05], [4.37, 2.51, 17.05], [3.06, 2.07, 17.9], [5.67, 2.95, 17.9], [1.3, 0.44, 18.51], [1.92, 4.57, 18.51], [1.61, 2.51, 19.36], [5.51, -0.0, 19.36], [5.38, 1.36, 20.23], [3.36, 3.65, 20.23], [0.6, 3.65, 20.82], [2.63, 1.36, 20.83], [4.37, 2.5, 21.7], [4.63, 20.06, 21.69], [4.66, 4.59, 22.52], [4.08, 0.42, 22.54], [2.96, 2.81, 23.22], [0.27, 2.2, 23.22], [7.39, 20.06, 23.94], [1.62, 2.5, 24.17], [1.81, 3.94, 24.94], [1.41, 1.09, 24.98], [1.88, 6.09, 6.82], [2.3, 8.94, 6.8], [5.98, 5.01, 7.86], [2.08, 7.52, 7.6], [0.73, 7.23, 8.55], [3.42, 7.83, 8.57], [4.54, 5.44, 9.25], [5.12, 9.61, 9.26], [4.84, 7.52, 10.07], [3.22, 5.02, 10.1], [3.09, 6.38, 10.96], [1.07, 8.67, 10.95], [3.83, 8.67, 11.55], [5.84, 6.38, 11.54], [2.08, 7.52, 12.41], [5.98, 5.02, 12.41], [2.39, 9.59, 13.27], [1.77, 5.46, 13.27], [6.14, 7.96, 13.87], [3.53, 7.08, 13.87], [3.22, 5.02, 14.73], [4.84, 7.52, 14.73], [4.7, 8.89, 15.59], [4.98, 6.15, 15.59], [2.22, 6.15, 16.19], [1.94, 8.89, 16.19], [5.98, 5.02, 17.05], [2.08, 7.52, 17.05], [0.78, 7.08, 17.9], [3.38, 7.96, 17.9], [4.53, 5.46, 18.51], [5.15, 9.59, 18.51], [4.84, 7.52, 19.36], [3.22, 5.02, 19.36], [3.09, 6.38, 20.23], [1.07, 8.67, 20.23], [3.83, 8.67, 20.83], [5.85, 6.38, 20.82], [2.08, 7.52, 21.7], [0.47, 5.01, 21.67], [2.37, 9.61, 22.54], [1.79, 5.44, 22.52], [6.18, 7.83, 23.21], [3.49, 7.21, 23.22], [3.23, 5.01, 23.9], [4.84, 7.51, 24.17], [5.03, 8.93, 24.96], [4.65, 6.08, 24.95], [5.11, 11.11, 6.82], [5.52, 13.96, 6.8], [3.69, 10.03, 7.86], [5.31, 12.54, 7.6], [3.96, 12.24, 8.55], [6.64, 12.84, 8.57], [2.25, 10.46, 9.25], [2.84, 14.62, 9.26], [2.55, 12.54, 10.07], [6.45, 10.03, 10.1], [6.32, 11.39, 10.96], [4.3, 13.68, 10.95], [1.54, 13.68, 11.55], [3.56, 11.39, 11.54], [5.31, 12.54, 12.41], [3.69, 10.03, 12.41], [5.61, 14.6, 13.27], [5.0, 10.47, 13.27], [3.85, 12.98, 13.87], [1.25, 12.1, 13.87], [0.94, 10.03, 14.73], [2.55, 12.54, 14.73], [2.41, 13.91, 15.59], [2.69, 11.17, 15.59], [5.44, 11.17, 16.19], [5.17, 13.91, 16.19], [3.69, 10.03, 17.05], [5.31, 12.54, 17.05], [4.0, 12.1, 17.9], [6.61, 12.98, 17.9], [2.24, 10.47, 18.51], [2.86, 14.6, 18.51], [2.55, 12.54, 19.36], [0.94, 10.03, 19.36], [6.31, 11.39, 20.23], [4.3, 13.68, 20.23], [1.54, 13.68, 20.82], [3.56, 11.39, 20.83], [5.31, 12.54, 21.7], [3.69, 10.03, 21.69], [5.59, 14.62, 22.52], [5.01, 10.46, 22.54], [3.89, 12.86, 23.22], [1.2, 12.23, 23.22], [6.45, 10.03, 23.93], [2.55, 12.55, 24.17], [2.73, 13.98, 24.95], [2.36, 11.12, 24.96], [2.82, 16.12, 6.82], [3.24, 18.97, 6.8], [6.92, 15.04, 7.86], [3.02, 17.55, 7.6], [1.67, 17.26, 8.55], [4.35, 17.86, 8.57], [5.48, 15.47, 9.25], [6.06, 19.64, 9.26], [5.77, 17.55, 10.07], [4.16, 15.05, 10.1], [4.03, 16.41, 10.96], [2.01, 18.7, 10.95], [4.77, 18.7, 11.55], [6.78, 16.41, 11.54], [3.02, 17.55, 12.41], [6.92, 15.05, 12.41], [3.33, 19.62, 13.27], [2.71, 15.49, 13.27], [7.08, 18.0, 13.87], [4.47, 17.11, 13.87], [4.16, 15.05, 14.73], [5.77, 17.55, 14.73], [5.64, 18.92, 15.59], [5.91, 16.18, 15.59], [3.16, 16.18, 16.19], [2.88, 18.92, 16.19], [6.92, 15.05, 17.05], [3.02, 17.55, 17.05], [1.71, 17.11, 17.9], [4.32, 18.0, 17.9], [5.47, 15.49, 18.51], [6.08, 19.62, 18.51], [5.77, 17.55, 19.36], [4.16, 15.05, 19.36], [4.03, 16.41, 20.23], [2.01, 18.7, 20.23], [4.76, 18.7, 20.83], [6.78, 16.41, 20.82], [3.01, 17.56, 21.7], [6.92, 15.05, 21.67], [3.31, 19.64, 22.54], [2.72, 15.48, 22.52], [7.11, 17.87, 23.22], [4.42, 17.26, 23.22], [4.16, 15.04, 23.9], [5.77, 17.56, 24.17], [5.98, 18.97, 24.98], [5.57, 16.12, 24.94], [3.45, 15.84, 43.6], [3.58, 12.99, 41.73], [2.13, 14.42, 40.53], [4.89, 14.42, 40.48], [3.45, 15.86, 39.27], [3.58, 12.99, 37.42], [3.45, 15.85, 34.22], [3.58, 12.99, 32.36], [2.15, 14.43, 31.18], [4.9, 14.41, 31.12], [3.44, 15.87, 29.9], [3.62, 12.97, 28.08], [6.08, 18.71, 43.6], [6.21, 15.86, 41.73], [4.77, 17.28, 40.53], [2.01, 17.29, 40.48], [6.08, 18.72, 39.27], [6.21, 15.85, 37.42], [6.08, 18.71, 34.22], [6.21, 15.86, 32.36], [4.77, 17.3, 31.16], [2.02, 17.29, 31.11], [6.08, 18.73, 29.9], [6.25, 15.82, 28.1], [3.96, 4.38, 43.6], [4.08, 1.53, 41.73], [2.64, 2.95, 40.53], [5.4, 2.96, 40.48], [3.95, 4.39, 39.27], [4.08, 1.52, 37.42], [3.95, 4.38, 34.22], [4.08, 1.53, 32.36], [2.64, 2.94, 31.16], [5.39, 2.94, 31.11], [3.96, 4.4, 29.91], [4.08, 1.52, 27.98], [1.33, 1.51, 43.6], [3.32, 18.72, 41.73], [0.01, 0.09, 40.53], [2.77, 0.09, 40.48], [1.32, 1.53, 39.27], [3.33, 18.72, 37.42], [1.32, 1.52, 34.22], [3.33, 18.72, 32.36], [0.01, 0.09, 31.15], [2.77, 0.09, 31.1], [1.32, 1.53, 29.9], [3.34, 18.7, 27.99], [3.7, 10.11, 43.6], [3.83, 7.26, 41.73], [2.39, 8.69, 40.53], [5.14, 8.69, 40.48], [3.7, 10.12, 39.27], [3.83, 7.26, 37.42], [3.7, 10.12, 34.22], [3.83, 7.26, 32.36], [2.39, 8.69, 31.17], [5.14, 8.69, 31.12], [3.7, 10.13, 29.91], [3.8, 7.25, 28.07], [1.07, 7.25, 43.6], [1.2, 4.39, 41.73], [5.27, 5.82, 40.53], [2.51, 5.82, 40.48], [1.07, 7.26, 39.27], [1.2, 4.39, 37.42], [1.07, 7.25, 34.22], [1.2, 4.4, 32.36], [5.26, 5.82, 31.17], [2.51, 5.82, 31.12], [1.08, 7.26, 29.91], [1.17, 4.4, 28.11], [6.33, 12.98, 43.6], [6.46, 10.13, 41.73], [5.02, 11.55, 40.53], [2.26, 11.55, 40.48], [6.33, 12.99, 39.27], [0.95, 10.12, 37.42], [6.33, 12.98, 34.22], [0.95, 10.13, 32.36], [5.03, 11.55, 31.17], [2.27, 11.55, 31.12], [6.33, 13.0, 29.91], [0.95, 10.11, 28.05]], "relaxed_positions_A": [[4.17, 1.08, 6.82], [4.59, 3.93, 6.8], [4.63, 20.06, 7.86], [4.37, 2.51, 7.6], [3.02, 2.21, 8.55], [5.7, 2.81, 8.57], [1.32, 0.43, 9.25], [1.9, 4.59, 9.26], [1.61, 2.51, 10.07], [5.51, 0.0, 10.1], [5.38, 1.36, 10.96], [3.36, 3.65, 10.95], [0.61, 3.65, 11.55], [2.62, 1.36, 11.54], [4.37, 2.51, 12.41], [2.76, 0.0, 12.41], [4.68, 4.57, 13.27], [4.06, 0.44, 13.27], [2.92, 2.95, 13.87], [0.31, 2.07, 13.87], [5.51, 0.0, 14.73], [1.61, 2.51, 14.73], [1.47, 3.88, 15.59], [1.75, 1.14, 15.59], [4.51, 1.14, 16.19], [4.23, 3.88, 16.19], [2.76, 0.0, 17.05], [4.37, 2.51, 17.05], [3.06, 2.07, 17.9], [5.67, 2.95, 17.9], [1.3, 0.44, 18.51], [1.92, 4.57, 18.51], [1.61, 2.51, 19.36], [5.51, 0.0, 19.36], [5.38, 1.36, 20.23], [3.36, 3.65, 20.23], [0.61, 3.65, 20.82], [2.62, 1.36, 20.83], [4.37, 2.5, 21.7], [4.63, 20.06, 21.68], [4.66, 4.58, 22.51], [4.08, 0.43, 22.53], [2.96, 2.81, 23.21], [0.27, 2.19, 23.21], [7.39, 20.06, 23.94], [1.62, 2.51, 24.16], [1.8, 3.95, 24.93], [1.43, 1.08, 24.96], [1.88, 6.09, 6.82], [2.3, 8.94, 6.8], [5.98, 5.01, 7.86], [2.08, 7.52, 7.6], [0.73, 7.23, 8.55], [3.42, 7.83, 8.57], [4.54, 5.44, 9.25], [5.12, 9.61, 9.26], [4.84, 7.52, 10.07], [3.22, 5.02, 10.1], [3.09, 6.38, 10.96], [1.07, 8.67, 10.95], [3.83, 8.67, 11.55], [5.84, 6.38, 11.54], [2.08, 7.52, 12.41], [5.98, 5.02, 12.41], [2.39, 9.59, 13.27], [1.77, 5.46, 13.27], [6.14, 7.96, 13.87], [3.53, 7.08, 13.87], [3.22, 5.02, 14.73], [4.84, 7.52, 14.73], [4.7, 8.89, 15.59], [4.98, 6.15, 15.59], [2.22, 6.15, 16.19], [1.94, 8.89, 16.19], [5.98, 5.02, 17.05], [2.08, 7.52, 17.05], [0.78, 7.08, 17.9], [3.38, 7.96, 17.9], [4.53, 5.46, 18.51], [5.15, 9.59, 18.51], [4.84, 7.52, 19.36], [3.22, 5.02, 19.36], [3.09, 6.38, 20.23], [1.08, 8.67, 20.23], [3.84, 8.67, 20.83], [5.84, 6.38, 20.82], [2.08, 7.52, 21.7], [0.47, 5.01, 21.67], [2.37, 9.6, 22.53], [1.8, 5.44, 22.51], [6.18, 7.83, 23.21], [3.49, 7.2, 23.22], [3.23, 5.01, 23.91], [4.84, 7.51, 24.16], [5.02, 8.94, 24.94], [4.68, 6.07, 24.93], [5.11, 11.11, 6.82], [5.52, 13.96, 6.8], [3.69, 10.03, 7.86], [5.31, 12.54, 7.6], [3.96, 12.24, 8.55], [6.64, 12.84, 8.57], [2.25, 10.46, 9.25], [2.84, 14.62, 9.26], [2.55, 12.54, 10.07], [6.45, 10.03, 10.1], [6.32, 11.39, 10.96], [4.3, 13.68, 10.95], [1.54, 13.68, 11.55], [3.56, 11.39, 11.54], [5.31, 12.54, 12.41], [3.69, 10.03, 12.41], [5.61, 14.6, 13.27], [5.0, 10.47, 13.27], [3.85, 12.98, 13.87], [1.25, 12.1, 13.87], [0.94, 10.03, 14.73], [2.55, 12.54, 14.73], [2.41, 13.91, 15.59], [2.69, 11.17, 15.59], [5.44, 11.17, 16.19], [5.17, 13.91, 16.19], [3.69, 10.03, 17.05], [5.31, 12.54, 17.05], [4.0, 12.1, 17.9], [6.61, 12.98, 17.9], [2.24, 10.47, 18.51], [2.86, 14.6, 18.51], [2.55, 12.54, 19.36], [0.94, 10.03, 19.36], [6.31, 11.39, 20.23], [4.3, 13.68, 20.23], [1.55, 13.68, 20.82], [3.55, 11.39, 20.83], [5.3, 12.54, 21.7], [3.69, 10.03, 21.68], [5.59, 14.62, 22.51], [5.02, 10.46, 22.53], [3.89, 12.86, 23.21], [1.2, 12.23, 23.21], [6.45, 10.03, 23.93], [2.54, 12.55, 24.16], [2.7, 13.99, 24.92], [2.38, 11.12, 24.94], [2.82, 16.12, 6.82], [3.24, 18.97, 6.8], [6.92, 15.04, 7.86], [3.02, 17.55, 7.6], [1.67, 17.26, 8.55], [4.35, 17.86, 8.57], [5.48, 15.47, 9.25], [6.06, 19.64, 9.26], [5.77, 17.55, 10.07], [4.16, 15.05, 10.1], [4.03, 16.41, 10.96], [2.01, 18.7, 10.95], [4.77, 18.7, 11.55], [6.78, 16.41, 11.54], [3.02, 17.55, 12.41], [6.92, 15.05, 12.41], [3.33, 19.62, 13.27], [2.71, 15.49, 13.27], [7.08, 18.0, 13.87], [4.47, 17.11, 13.87], [4.16, 15.05, 14.73], [5.77, 17.55, 14.73], [5.64, 18.92, 15.59], [5.91, 16.18, 15.59], [3.16, 16.18, 16.19], [2.88, 18.92, 16.19], [6.92, 15.05, 17.05], [3.02, 17.55, 17.05], [1.71, 17.11, 17.9], [4.32, 18.0, 17.9], [5.47, 15.49, 18.51], [6.08, 19.62, 18.51], [5.77, 17.55, 19.36], [4.16, 15.05, 19.36], [4.02, 16.41, 20.23], [2.01, 18.7, 20.23], [4.77, 18.7, 20.83], [6.77, 16.41, 20.82], [3.01, 17.56, 21.7], [6.91, 15.05, 21.67], [3.31, 19.64, 22.53], [2.73, 15.48, 22.51], [7.11, 17.87, 23.21], [4.42, 17.25, 23.21], [4.15, 15.05, 23.9], [5.77, 17.55, 24.16], [5.96, 18.98, 24.96], [5.58, 16.11, 24.93], [3.45, 15.84, 43.59], [3.58, 12.99, 41.72], [2.14, 14.41, 40.52], [4.89, 14.42, 40.47], [3.45, 15.85, 39.26], [3.58, 12.98, 37.41], [3.45, 15.85, 34.21], [3.58, 12.99, 32.35], [2.15, 14.43, 31.16], [4.9, 14.41, 31.11], [3.45, 15.86, 29.9], [3.61, 12.97, 28.06], [6.08, 18.71, 43.59], [6.21, 15.85, 41.72], [4.77, 17.28, 40.52], [2.01, 17.28, 40.47], [6.08, 18.72, 39.26], [6.21, 15.85, 37.41], [6.08, 18.71, 34.21], [6.21, 15.86, 32.35], [4.78, 17.3, 31.15], [2.02, 17.3, 31.1], [6.09, 18.72, 29.89], [6.25, 15.83, 28.1], [3.96, 4.38, 43.59], [4.08, 1.53, 41.72], [2.64, 2.95, 40.52], [5.4, 2.95, 40.47], [3.95, 4.39, 39.26], [4.08, 1.52, 37.41], [3.96, 4.38, 34.21], [4.08, 1.53, 32.35], [2.64, 2.94, 31.15], [5.39, 2.95, 31.09], [3.96, 4.39, 29.9], [4.08, 1.54, 27.97], [1.33, 1.51, 43.59], [3.33, 18.72, 41.72], [0.01, 0.09, 40.52], [2.77, 0.09, 40.47], [1.32, 1.52, 39.26], [3.33, 18.72, 37.41], [1.33, 1.52, 34.21], [3.33, 18.72, 32.35], [0.01, 0.09, 31.14], [2.77, 0.09, 31.08], [1.33, 1.53, 29.89], [3.34, 18.69, 27.97], [3.71, 10.11, 43.59], [3.83, 7.26, 41.72], [2.39, 8.68, 40.52], [5.15, 8.68, 40.47], [3.7, 10.12, 39.26], [3.83, 7.25, 37.41], [3.71, 10.11, 34.21], [3.83, 7.26, 32.35], [2.39, 8.69, 31.16], [5.14, 8.69, 31.11], [3.71, 10.12, 29.91], [3.8, 7.27, 28.06], [1.08, 7.24, 43.59], [1.2, 4.39, 41.72], [5.27, 5.82, 40.52], [2.52, 5.82, 40.47], [1.07, 7.26, 39.26], [1.2, 4.39, 37.41], [1.08, 7.25, 34.21], [1.2, 4.39, 32.35], [5.26, 5.82, 31.16], [2.51, 5.83, 31.11], [1.08, 7.25, 29.91], [1.17, 4.42, 28.09], [6.34, 12.97, 43.59], [6.46, 10.12, 41.72], [5.02, 11.55, 40.52], [2.26, 11.55, 40.47], [6.33, 12.99, 39.26], [0.95, 10.12, 37.41], [6.34, 12.98, 34.21], [0.95, 10.12, 32.35], [5.03, 11.55, 31.16], [2.27, 11.55, 31.11], [6.33, 12.99, 29.91], [0.95, 10.12, 28.04]], "largest_force_eV_per_A": 0.041}, "notes_on_the_results": {"warnings": ["The comparison with measurements had no search of the whole zone, and took every spin–orbit shift from r²SCAN, so it doesn't test how the edges of BiOI are found here."]}, "run_times": ["structure search with the learned potential PET-MAD and D3 (276 atoms): 1,070 s on 16 vCPUs (AMD EPYC).", "r²SCAN+rVV10 potentials and edges of a bulk crystal in our DFT code, 2 runs (6 to 12 atoms): 7 s each on 16 vCPUs (AMD EPYC).", "HSE06 band edges of a bulk crystal in our DFT code, 2 runs (6 to 12 atoms): 9 to 29 s each on 16 vCPUs (Intel Xeon).", "r²SCAN+rVV10 relaxation of a slab in our DFT code (276 atoms): 1,115 s on 60 vCPUs (Intel Xeon).", "r²SCAN+rVV10 single point of a slab in our DFT code (276 atoms): 302 s on 60 vCPUs (Intel Xeon).", "r²SCAN+rVV10 relaxation of a slab in our DFT code, 2 runs (84 to 192 atoms): 109 to 306 s each on 16 vCPUs (Intel Xeon).", "r²SCAN+rVV10 single point of a slab in our DFT code, 2 runs (84 to 192 atoms): 98 to 164 s each on 16 vCPUs (Intel Xeon).", "HSE06 band edges of HfSiO₄, at listed points and over the zone, in our DFT code (12 atoms): 19 s on 16 vCPUs (AMD EPYC).", "HSE06 band edges of BiOI, at listed points and over the zone, in our DFT code (6 atoms): 17 s on 16 vCPUs (Intel Xeon).", "HSE06 band edges of BiOI over the zone, without and with spin–orbit coupling, each started from r²SCAN, in our DFT code (6 atoms): 41 s on 16 vCPUs (Intel Xeon)."]}